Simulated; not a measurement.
{"series": "Adsorption of the hydrides of Si, P, S and Cl on bare tetragonal SrTiO₃(001), SrO-ended", "what_changes": "the element", "about": "These values are gathered from the members' own records, and the series may have further members that aren't given here. A pair of members is compared in the methods that have both. The methods disagree on it if two put it in opposite orders, each by more than any stated margin, and it's otherwise too close to tell if one is within that margin. Signs are counted likewise. A percentage is null where the mean size is within the margin. Agreement between methods doesn't show that they're right.", "quantities": [{"quantity": "adsorption energy, in eV", "methods_and_checks": ["Plane-wave PAW DFT, with one adsorbate in a periodic slab's cell. A learned potential proposed the poses, r²SCAN+rVV10 relaxed the best, and the other functionals took its lowest structure, which they relaxed again on metals and left as it was elsewhere, so another form may be lower in them. Each value is for the lowest structure found in which the adsorbate stays whole, counted from the clean slab and the free adsorbate, and is negative for binding. A member that reacted in every start, or in effect in its lowest structure, is missing. Reactions weren't searched for and no barrier was calculated, so a member with no remark on a lower product may be only metastable too. Members can also differ in their cell, as each one's coverage shows, and unlike surfaces in their slab's thickness and in how fully they're ended."], "members": [{"member": "SiH4", "note": "0.8 per nm²; Si bonded to the surface's O at 1.67 Å; its class is unchecked against measurements", "r²SCAN+rVV10": -1.32, "rev-vdW-DF2": -1.06, "RPBE-D3": -1.17, "HSE06-D3": -1.52, "ωB97M-V": -1.3}, {"member": "PH3", "note": "0.8 per nm²; P bonded to the surface's Sr at 3.31 Å; its class is unchecked against measurements", "r²SCAN+rVV10": -0.41, "rev-vdW-DF2": -0.35, "RPBE-D3": -0.42, "HSE06-D3": -0.53, "ωB97M-V": -0.4}, {"member": "H2S", "note": "0.8 per nm²; S bonded to the surface's Sr at 3.25 Å; the search also met a lower product of a reaction, at -1.95 eV in r²SCAN+rVV10; its class is unchecked against measurements", "r²SCAN+rVV10": -0.47, "rev-vdW-DF2": -0.41, "RPBE-D3": -0.32, "HSE06-D3": -0.55, "ωB97M-V": -0.44}, {"member": "HCl", "note": "0.8 per nm²; Cl partly bonded to the surface's Sr at 3.37 Å; the search also met a lower product of a reaction, at -2.70 eV in r²SCAN+rVV10; its class is unchecked against measurements", "r²SCAN+rVV10": -0.31, "rev-vdW-DF2": -0.26, "RPBE-D3": -0.22, "HSE06-D3": -0.34, "ωB97M-V": -0.28}], "agreement": {"margin": 0.05, "all methods": {"on_each_member's_sign": {"agree": 4, "disagree": 0}, "on_each_pair's_order": {"agree": 5, "disagree": 1}}, "rev-vdW-DF2 against r²SCAN+rVV10": {"on_each_member's_sign": {"agree": 4, "disagree": 0}, "on_each_pair's_order": {"agree": 6, "disagree": 0}, "mean_difference": 0.107, "mean_absolute_difference_as_percent_of_the_mean_size": 17.1, "mean_absolute_difference_in_changes_between_members_as_percent_of_their_mean_size": 20.4}, "RPBE-D3 against r²SCAN+rVV10": {"on_each_member's_sign": {"agree": 4, "disagree": 0}, "on_each_pair's_order": {"agree": 5, "disagree": 1}, "mean_difference": 0.095, "mean_absolute_difference_as_percent_of_the_mean_size": 15.9, "mean_absolute_difference_in_changes_between_members_as_percent_of_their_mean_size": 17.5}, "HSE06-D3 against r²SCAN+rVV10": {"on_each_member's_sign": {"agree": 4, "disagree": 0}, "on_each_pair's_order": {"agree": 5, "disagree": 0, "too_close_to_tell": 1}, "mean_difference": -0.108, "mean_absolute_difference_as_percent_of_the_mean_size": 17.1, "mean_absolute_difference_in_changes_between_members_as_percent_of_their_mean_size": 17.8}, "ωB97M-V against r²SCAN+rVV10": {"on_each_member's_sign": {"agree": 4, "disagree": 0}, "on_each_pair's_order": {"agree": 5, "disagree": 0, "too_close_to_tell": 1}, "mean_difference": 0.0225, "mean_absolute_difference_as_percent_of_the_mean_size": 3.6, "mean_absolute_difference_in_changes_between_members_as_percent_of_their_mean_size": 2.3}}}]}